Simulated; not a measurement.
{"title": "Ordered monolayers of R–NH₂ (R = phenyl) on bare CoSi₂(111), ending in a Si–Co–Si trilayer", "method": "Plane-wave PAW DFT in VASP 6.6.1, at 0 K with no vibrations. rev-vdW-DF2 relaxed the structures, and r²SCAN+rVV10, optB88-vdW and BEEF-vdW are single points on those. The three vdW-DFs use VASP's recommended PAW datasets at 500 eV, and r²SCAN+rVV10 harder ones at 600 eV. The single points have real-space projectors, a dipole correction and on a metal a finer mesh of k-points than the relaxations. Smearing is Gaussian, of 0.15 eV on a metal and otherwise 0.03, and energies are extrapolated to none. At each density, rigid molecules with extended chains were packed from random starts, the learned potential PET-MAD-S with D3 relaxed and varied the best of those, and DFT relaxed the lowest few. The free molecule is the lowest of up to four conformers, with its chain extended. Further searches started with a ring lying flat on the face, and at each density also with an upright molecule beside it. That one was free to leave the face.", "known_errors": "This kind of calculation missed our marks against measured monolayers, each of which was compared at its measured density, or else at the one with the lowest energy per molecule. For 33 layers the change of work function was off by 0.5 to 0.6 eV (69 to 87%, by the functional), mostly too negative, which is about as poor as guessing one value. Only 8 of those were measured from a clean face, and there rev-vdW-DF2 was off by 0.4 eV (56%). The tilts of 22 were off by 23° (109%), mostly too large. The thicknesses of 13 were off by 18%, and the densities of 18 by 19%, both mostly too small. The energies are unchecked. A second, harder search of 55 random layers found a packing over 0.1 eV lower for 3 of them, by up to 0.3 eV (16%). It moved their changes of work function, which depend strongly on the packing, by about 0.14 eV (12%) on average, and by up to 1.6 eV. Finer k-points moved 16 layers' energies by at most 0.02 eV (0.3% on average). The layer is a perfect crystal with at most three molecules in its cell, on a flat face. So small a cell can space the heads unevenly, which overstates a layer's crowding. A real layer has disordered chains, domains and pinholes, and may rebuild the face, as thiolates do on Cu, Ag and Au by binding adatoms. The search started from the stated form of the head, with acidic protons free to move, so another form may be lower. No barrier to forming the layer, or to its falling apart, was calculated. The energies leave out the entropy that a gas loses on binding, and any solvent, so they don't by themselves say which density forms. ", "face": {"name": "bare CoSi₂(111), ending in a Si–Co–Si trilayer", "made": "The slab was cut from the bulk crystal, with 3 Si–Co–Si trilayers. The lowest is held at the bulk's places. It keeps the lattice constants of r²SCAN+rVV10, and was relaxed again in each layer's own cell."}, "molecule": {"formula": "C₆H₇N", "smiles": "Nc1ccccc1", "R": "phenyl"}, "equation": "R–NH₂ → RNH₂*", "notation": "* marks what is on the face, and a negative energy is downhill from the clean face and the gas. A tilt is from the face's normal, and the thickness runs from the clean face's highest atom to each molecule's highest, both other than H, and is averaged over the cell's molecules. The change of work function is that of the vacuum level over the face, against that under the slab.", "layers": [{"molecules_per_nm²": 4.1, "area_per_molecule_Å²": 24.4, "molecules_in_the_cell": 2, "k_points": "6×6", "energy_of_the_equation_per_molecule_eV": {"rev-vdW-DF2": -0.89, "r²SCAN+rVV10": -1.0, "optB88-vdW": -1.0, "BEEF-vdW": -0.59}, "energy_per_area_in_rev-vdW-DF2_eV_per_nm²": -3.6, "change_of_work_function_eV": {"rev-vdW-DF2": -1.95, "r²SCAN+rVV10": -2.06, "optB88-vdW": -1.95, "BEEF-vdW": -1.95}, "work_function_of_the_clean_slab_eV": {"rev-vdW-DF2": 5.3, "r²SCAN+rVV10": 5.34, "optB88-vdW": 5.31, "BEEF-vdW": 5.37}, "tilt_of_each_tail_degrees": [30, 48], "thickness_Å": 5.8, "each_molecule's_bonds_to_the_face_Å": ["N–Si 1.99", "none"], "packings_relaxed_with_the_potential": 80, "DFT's_other_packings_above_it_eV_per_molecule": [0.12, 0.12], "notes_on_the_results": {"doubts": ["Not every molecule has a bond to the face, going by distances."]}}, {"molecules_per_nm²": 3.28, "area_per_molecule_Å²": 30.5, "molecules_in_the_cell": 2, "k_points": "5×7", "energy_of_the_equation_per_molecule_eV": {"rev-vdW-DF2": -0.99, "r²SCAN+rVV10": -1.08, "optB88-vdW": -1.09, "BEEF-vdW": -0.74}, "energy_per_area_in_rev-vdW-DF2_eV_per_nm²": -3.2, "change_of_work_function_eV": {"rev-vdW-DF2": -1.61, "r²SCAN+rVV10": -1.7, "optB88-vdW": -1.6, "BEEF-vdW": -1.6}, "work_function_of_the_clean_slab_eV": {"rev-vdW-DF2": 5.32, "r²SCAN+rVV10": 5.34, "optB88-vdW": 5.31, "BEEF-vdW": 5.37}, "tilt_of_each_tail_degrees": [59, 47], "thickness_Å": 5.2, "each_molecule's_bonds_to_the_face_Å": ["N–Si 2.02", "none"], "packings_relaxed_with_the_potential": 80, "DFT's_other_packings_above_it_eV_per_molecule": [0.04, 0.05], "notes_on_the_results": {"doubts": ["Not every molecule has a bond to the face, going by distances."]}}], "between_the_densities": {"molecules_per_nm²_with_the_lowest_energy_per_molecule": {"rev-vdW-DF2": 3.28, "r²SCAN+rVV10": 3.28, "optB88-vdW": 3.28, "BEEF-vdW": 3.28}, "one_density_is_within_0.05_eV_of_the_lowest_in_every_method": true, "energy_of_each_added_molecule_eV": {"from 3.28 to 4.10 per nm²": {"rev-vdW-DF2": -0.5, "r²SCAN+rVV10": -0.7, "optB88-vdW": -0.6, "BEEF-vdW": 0.0}}, "note": "An added molecule's energy is a small difference between two layers, which magnifies their errors several times."}, "structure_of_one_layer": {"molecules_per_nm²": 4.1, "cell_Å": [[3.753, 6.5, 0.0], [-3.753, 6.5, 0.0], [0.0, 0.0, 36.0]], "atoms_Å": ["Si 0.00 6.50 1.00 held", "Co 0.00 2.17 1.77 held", "Si -1.88 7.58 2.53 held", "Si 0.00 8.66 4.05", "Co -1.87 7.59 4.89", "Si -1.88 9.75 5.69", "Si 1.87 7.58 7.21", "Co 0.00 6.51 8.07", "Si 0.00 8.70 8.73", "Si 1.88 3.25 1.00 held", "Co -1.88 5.42 1.77 held", "Si 0.00 4.33 2.53 held", "Si 1.88 5.41 4.05", "Co 0.00 4.35 4.89", "Si 0.00 6.51 5.73", "Si -0.01 10.80 7.17", "Co -1.89 9.75 8.00", "Si 1.90 5.40 8.70", "Si -1.88 3.25 1.00 held", "Co 1.88 5.42 1.77 held", "Si 0.00 10.83 2.53 held", "Si -1.88 5.41 4.05", "Co -0.00 10.82 4.86", "Si -3.75 6.50 5.63", "Si 0.01 4.36 7.20", "Co -1.87 3.24 7.99", "Si -1.89 5.39 8.66", "Si 0.00 0.00 1.00 held", "Co 0.00 8.67 1.77 held", "Si 1.88 7.58 2.53 held", "Si 0.00 2.17 4.07", "Co 1.87 7.58 4.88", "Si -1.87 3.25 5.68", "Si -1.87 7.58 7.21", "Co -3.75 6.48 7.90", "Si -0.01 2.17 8.68", "N 0.02 1.59 10.58", "C -0.37 2.38 11.74", "C -1.38 1.91 12.58", "C -1.62 2.56 13.79", "C -0.86 3.68 14.14", "C 0.12 4.16 13.27", "C 0.37 3.52 12.06", "H 1.02 1.30 10.74", "H -0.53 0.71 10.55", "H -1.92 1.00 12.31", "H -2.39 2.18 14.46", "H -1.06 4.20 15.09", "H 0.69 5.06 13.54", "H 1.14 3.87 11.37", "N -1.26 7.14 11.77", "C -2.09 6.57 12.75", "C -2.15 7.11 14.05", "C -3.06 6.61 14.97", "C -3.93 5.56 14.62", "C -3.86 5.02 13.34", "C -2.95 5.52 12.40", "H -0.90 6.52 11.04", "H -0.55 7.79 12.10", "H -1.49 7.94 14.32", "H -3.10 7.04 15.97", "H -4.64 5.17 15.35", "H -4.51 4.20 13.05", "H -2.90 5.08 11.40"]}, "run_times": ["rev-vdW-DF2 relaxation of a molecule in VASP, with the learned potential PET-MAD-S choosing the steps (14 atoms): 173 s on 32 vCPUs (AMD EPYC).", "single points of a molecule in VASP, in rev-vdW-DF2, optB88-vdW, BEEF-vdW (14 atoms): 214 s on 32 vCPUs (AMD EPYC).", "single points of a molecule in VASP, in r²SCAN+rVV10 (14 atoms): 139 s on 32 vCPUs (AMD EPYC).", "search over packings with the learned potential PET-MAD-S and D3, 6 runs (64 to 73 atoms): 398 to 658 s each on 32 vCPUs (AMD EPYC, Intel Xeon).", "rev-vdW-DF2 relaxation in VASP, with the learned potential PET-MAD-S choosing the steps, 6 runs (64 to 73 atoms): 1,614 to 8,587 s each on 32 vCPUs (AMD EPYC, Intel Xeon).", "rev-vdW-DF2 relaxation in VASP, with the learned potential PET-MAD-S choosing the steps, 5 runs (36 to 45 atoms): 1,293 to 2,478 s each on 16 vCPUs (AMD EPYC, Intel Xeon).", "single points in VASP, in rev-vdW-DF2, optB88-vdW, BEEF-vdW, 3 runs (64 to 73 atoms): 2,583 to 2,814 s each on 32 vCPUs (AMD EPYC, Intel Xeon).", "single points in VASP, in rev-vdW-DF2, optB88-vdW, BEEF-vdW, 3 runs (36 to 45 atoms): 2,497 to 4,440 s each on 16 vCPUs (AMD EPYC, Intel Xeon).", "single points in VASP, in r²SCAN+rVV10, 4 runs (36 to 73 atoms): 4,755 to 10,040 s each on 32 vCPUs (AMD EPYC, Intel Xeon).", "single points in VASP, in rev-vdW-DF2, with spin, 2 runs (64 to 73 atoms): 964 to 1,485 s each on 32 vCPUs (AMD EPYC, Intel Xeon)."]}